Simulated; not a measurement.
{"property": "how strain changes a point defect's energies", "host": "zinc-blende InP", "formula": "InP", "defect": "Si on a site of P", "symbol": "Si_P", "method": "Plane-wave PAW DFT, in a supercell of 256 sites with one k-point away from Γ, Gaussian smearing of 0.01 eV and no symmetry, at 0 K and without vibrations, dispersion or spin–orbit coupling. Each charge starts from its own lowest site, structure and spin, which a search of many sites, rebonded shapes and random moves had found in r²SCAN and HSE06, without strain. HSE06 relaxed the atoms to 0.005 eV/Å without strain, and to 0.01 at each strain of the series. DD-r²SCAN and r²SCAN each moved the atoms again, without strain. Each method has its own lattice and elastic constants, and its cutoff's middle is 390 eV in HSE06, 450 eV in DD-r²SCAN and 450 eV in r²SCAN. DD-r²SCAN is a dielectric-dependent global hybrid on r²SCAN, whose 10.3% of exact exchange is the inverse of r²SCAN's optical permittivity. Each relaxed cell was searched for lower electronic states, with an open shell's net spin held. A strained one starts from the unstrained structure and magnetic order, so another form may come lower under strain. Dipoles come from the stress less the perfect supercell's, averaged over the defect's own symmetry. Charged formation energies have Kumagai and Oba's correction, with r²SCAN's static permittivity and its slope in the strain. Their dipoles take the band edge's own slope, in place of the program's estimated offset.", "known_error": "Against measurements, and as a share of their mean size, HSE06 missed the volumes of 12 dopants in Si, Ge, GaAs and diamond by 20% on average, the pressure shifts of 16 levels in Si, Ge, GaAs and InP by 19%, and the traceless dipoles of 6 defects in Si and diamond by 26%, with every clear sign right. Most of those levels' shifts are largely the band's own. No other host was checked, and so no oxide or nitride.", "definitions": "Strain and stress are positive in tension. The conventional cell's a lies along x and its b in the plane of x and y, and tensors are listed as xx, yy, zz, yz, xz and xy. The elastic dipole is minus the formation energy's slope in the strain, with the atoms' chemical potentials fixed. The relaxation volume is that energy's slope in the pressure, where 1 Å³ is 6.24 meV/GPa. It's the crystal's change of volume at a fixed number of sites. An atom's listed neighbours are only its nearest, and may leave out bonds that are over about a tenth longer. A charged defect's values depend on where its electrons go, and have the Fermi level tied to the valence band's top unless they name the conduction band. Where a strain splits either edge, dipoles and slopes take its mean, while the series takes the highest valence state and the lowest conduction one. Under biaxial strain the crystal is a film on the named plane with a free face, and under uniaxial stress a bar along the named direction with free sides, both by linear elasticity. Slopes are for the printed orientation under each equivalent plane or direction. The series takes at each sign the one that lowers the energy most, as if the defect could turn. Each charge is oriented and turned by itself, so the difference of two charges' printed slopes needn't be a level's.", "notes": [], "host_crystal": {"space_group": "F-43m", "a_b_c_Å": {"HSE06": [5.902, 5.902, 5.902], "DD-r²SCAN": [5.892, 5.892, 5.892], "r²SCAN": [5.907, 5.907, 5.907]}, "volume_per_atom_Å3": {"HSE06": 25.7, "DD-r²SCAN": 25.57, "r²SCAN": 25.76}, "bulk_modulus_GPa": {"HSE06": 69, "DD-r²SCAN": 71, "r²SCAN": 68}, "elastic_constants_in_HSE06_GPa": {"C11": 100, "C12": 54, "C44": 47}, "band_gap_eV": {"HSE06": 1.36, "DD-r²SCAN": 1.53, "r²SCAN": 1.03}, "gap_under_pressure_meV_per_GPa": {"HSE06": 88.5, "DD-r²SCAN": 87.7, "r²SCAN": 85.5}, "dipole_to_add_per_unit_charge_for_the_conduction_band_in_HSE06_eV": [6.1, 6.1, 6.1, 0.0, 0.0, 0.0]}, "states": [{"charge": 0, "net_spin_μB": 1, "structure_in_HSE06": {"point_group_within_0.04_Å": "3m", "in_words": "One Si has 4 In at 2.56 to 2.69 Å, and lies on a site of P, which in the perfect crystal has 4 neighbours at a mean 2.56 Å. The largest moments, in μB, are 0.26 on Si and 0.12 on In.", "nearest_atoms_Å": ["Si 0.00 0.00 0.00", "In -1.43 1.43 -1.56", "In -1.43 -1.56 1.43", "In 1.56 1.43 1.43", "In 1.55 -1.55 -1.55"]}, "Bader_charges_and_volumes_in_HSE06": "Si -0.46 e and 28.4 Å³; the perfect host's In +0.99 e and 21.4 Å³; the perfect host's P -0.99 e and 30.0 Å³", "elastic_dipole_eV": {"HSE06": [2.3, 2.3, 2.3, -1.7, 1.7, 1.7], "DD-r²SCAN": [2.2, 2.2, 2.2, -1.8, 1.8, 1.8], "r²SCAN": [1.9, 1.9, 1.9, -1.8, 1.8, 1.8]}, "relaxation_volume_Å3": {"HSE06": 5.3, "DD-r²SCAN": 4.9, "r²SCAN": 4.5}, "slopes_of_the_formation_energy": {"meV_per_%_of_biaxial_strain": {"(0 0 1), (0 1 0), (1 0 0)": {"HSE06": -21, "DD-r²SCAN": -20, "r²SCAN": -18}}, "meV_per_%_of_strain_under_uniaxial_stress": {"[1 1 0], [0 1 -1], [1 0 1]": {"HSE06": -28, "DD-r²SCAN": -28, "r²SCAN": -27}, "[1 -1 0], [1 0 -1], [0 1 1]": {"HSE06": 6, "DD-r²SCAN": 8, "r²SCAN": 10}}}}, {"charge": -1, "net_spin_μB": 0, "structure_in_HSE06": {"point_group_within_0.04_Å": "-43m", "in_words": "One Si has 4 In at 2.54 Å, and lies on a site of P, which in the perfect crystal has 4 neighbours at a mean 2.56 Å.", "nearest_atoms_Å": ["Si 0.00 0.00 0.00", "In 1.46 -1.46 -1.46", "In -1.46 1.46 -1.46", "In -1.46 -1.46 1.46", "In 1.46 1.46 1.46"]}, "Bader_charges_and_volumes_in_HSE06": "Si -0.47 e and 27.2 Å³", "elastic_dipole_eV": {"HSE06": [2.1, 2.1, 2.1, 0.0, 0.0, 0.0], "DD-r²SCAN": [2.0, 2.0, 2.0, 0.0, 0.0, 0.0], "r²SCAN": [1.9, 1.9, 1.9, 0.0, 0.0, 0.0]}, "relaxation_volume_Å3": {"HSE06": 4.7, "DD-r²SCAN": 4.5, "r²SCAN": 4.4}, "relaxation_volume_with_the_Fermi_level_at_the_conduction_band_Å3": {"HSE06": -9.4, "DD-r²SCAN": -9.5, "r²SCAN": -9.3}, "slopes_of_the_formation_energy": {"meV_per_%_of_biaxial_strain": {"(0 0 1), (0 1 0), (1 0 0)": {"HSE06": -19, "DD-r²SCAN": -18, "r²SCAN": -17}}, "meV_per_%_of_strain_under_uniaxial_stress": {"[1 1 0], [1 -1 0], [1 0 -1], [0 1 1], [0 1 -1], [1 0 1]": {"HSE06": -9, "DD-r²SCAN": -9, "r²SCAN": -8}}}}], "levels": [{"transition": "(0/-1)", "above_the_valence_band_eV": {"HSE06": 0.17, "DD-r²SCAN": 0.22, "r²SCAN": 0.07}, "growth_of_its_distance_from_the_valence_band_meV_per_GPa": {"HSE06": -4, "DD-r²SCAN": -3, "r²SCAN": -1}, "growth_of_its_distance_from_the_conduction_band_meV_per_GPa": {"HSE06": 92, "DD-r²SCAN": 90, "r²SCAN": 87}}], "agreement_of_the_methods": "Each of the defect's volumes and slopes has 3 methods. Of the 9 that aren't close to zero, they agree on every sign, and their range is a median 11% of the largest size.", "series_in_HSE06": {"hydrostatic_pressure": {"volume_change_%": [-1.5, 0.0, 1.5], "pressure_GPa": [1.08, 0.0, -1.0], "band_gap_eV": [1.456, 1.364, 1.272], "charge_0": {"change_in_formation_energy_meV": [34, 0, -35], "mean_distance_from_Si_to_its_4_nearest_In_Å": [2.574, 2.589, 2.604]}, "charge_-1": {"change_in_formation_energy_meV": [30, 0, -31], "mean_distance_from_Si_to_its_4_nearest_In_Å": [2.522, 2.535, 2.547]}, "(0/-1)_above_the_valence_band_eV": [0.17, 0.174, 0.178]}, "biaxial_strain_on_(0 0 1)_unless_another_is_named": {"strain_%": [-2.0, -1.0, 0.0, 1.0, 2.0], "stress_GPa": [-2.05, -0.99, 0.0, 0.94, 1.82], "volume_change_per_unit_strain": 0.93, "band_gap_eV": [1.398, 1.384, 1.364, 1.24, 1.119], "rise_of_the_valence_top_beyond_its_mean_slope_meV": [75, 36, 0, 66, 127], "what_spin–orbit_coupling_would_add_to_that_rise_meV": [-3, -2, 0, -21, -28], "charge_0": {"change_in_formation_energy_meV": [-23, -5, 0, -47, -110], "mean_distance_from_Si_to_its_4_nearest_In_Å": [2.568, 2.576, 2.589, 2.589, 2.598]}, "charge_-1": {"change_in_formation_energy_meV": [-37, -17, 0, -85, -166], "mean_distance_from_Si_to_its_4_nearest_In_Å": [2.521, 2.528, 2.535, 2.542, 2.55]}, "(0/-1)_above_the_valence_band_eV": [0.159, 0.162, 0.174, 0.136, 0.118]}, "uniaxial_stress_along_[1 1 0]_unless_another_is_named": {"strain_%": [-1.0, 0.0, 1.0], "stress_GPa": [-0.97, 0.0, 0.94], "volume_change_per_unit_strain": 0.46, "band_gap_eV": [1.339, 1.364, 1.302], "rise_of_the_valence_top_beyond_its_mean_slope_meV": [51, 0, 32], "what_spin–orbit_coupling_would_add_to_that_rise_meV": [-18, 0, -8], "charge_0": {"direction": ["[1 -1 0]", null, "[1 1 0]"], "change_in_formation_energy_meV": [-30, 0, -28], "mean_distance_from_Si_to_its_4_nearest_In_Å": [2.58, 2.589, 2.593]}, "charge_-1": {"change_in_formation_energy_meV": [-42, 0, -42], "mean_distance_from_Si_to_its_4_nearest_In_Å": [2.531, 2.535, 2.539]}, "(0/-1)_above_the_valence_band_eV": [0.162, 0.174, 0.16]}}, "run_times": ["HSE06 relaxation and search for lower states of the perfect supercell, in the DFT code (256 atoms): 72 s on one H200.", "HSE06 relaxation and search for lower states, in the DFT code, 2 runs (256 atoms): 63 to 91 s each on one H200.", "HSE06 relaxations and searches for lower states under strain of the perfect supercell, in the DFT code, 4 runs (256 atoms): 112 to 225 s each on one H200.", "HSE06 relaxations and searches for lower states under strain, in the DFT code, 2 runs (256 atoms): 446 to 625 s each on one H200.", "DD-r²SCAN relaxation and search for lower states of the perfect supercell, in the DFT code (256 atoms): 83 s on one H200.", "DD-r²SCAN relaxation and search for lower states, in the DFT code (256 atoms): 100 s on one H200.", "DD-r²SCAN relaxation and search for lower states, in the DFT code (256 atoms): 91 s on one H100.", "r²SCAN relaxation and search for lower states of the perfect supercell, in the DFT code (256 atoms): 167 s on 32 vCPUs (AMD EPYC).", "r²SCAN relaxation and search for lower states, in the DFT code, 2 runs (256 atoms): 157 to 1,244 s each on 32 vCPUs (AMD EPYC, Intel Xeon)."]}